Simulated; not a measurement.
{"property": "nucleation of a metal on a surface: a small cluster, flat against heaped", "metal": "Ir", "atoms": 6, "substrate": "monolayer MoSe₂", "series": ["Ir clusters on monolayer MoSe₂, by the number of atoms", "Clusters of 6 atoms on monolayer MoSe₂, by the metal", "Clusters of 6 Ir atoms, by the substrate"], "slab": "It's one free-standing layer. Its cell has 48 atoms.", "method": "Plane-wave PAW DFT, with a dipole correction, a 2×2 k-mesh and 0.03 eV of Gaussian smearing, from which the energies are extrapolated to none. r²SCAN+rVV10 (cutoff 570 eV) chose the structures. PBEsol (420 eV) and rev-vdW-DF2 (420 eV) relaxed those again wherever they give a value, with no wider search. Each of these has its own lattice constant. HSE06+D3(BJ) (420 eV) gives single points on r²SCAN+rVV10's structures. In the DFT code each final energy had a search for lower electronic states with collinear spins, which doesn't try every magnetic order. There is no spin–orbit, zero-point or thermal term, and no vibrations were calculated. The free atom is in each method's lowest state, which needn't be the real atom's.", "search": "The learned potentials PET-MAD-S v1.6.0 and PET-OMat-S v1.0.0 (with D3) and a third one relaxed 570 random, grown and altered starts, and any that split or came within 4.3 Å of its periodic image was dropped. r²SCAN+rVV10 at 450 eV on a 1×1 k-mesh shifted off Γ began to relax 18 of their low structures, and went on with 3, of which 2 had the full settings. A potential also chose some of the relaxations' steps, but every structure here ends on DFT's own forces (at most 0.06 eV/Å, or 0.08 in the other relaxed methods).", "definitions": "A cluster is heaped if an atom sits on top of others, or stands over 1.2 Å above one and clearly further from the slab, so an upright one counts. Any other is called flat, and can be tilted, puckered or even three-dimensional. Either may be a saddle. One under which a bond of the slab has parted counts apart, as reacted. Reactions, alloying and defects weren't searched for. But for their difference, the energies are of the lower of flat and heaped, and a positive binding is a gain.", "known_errors": "This method missed our own marks against measurements. In r²SCAN+rVV10, dimers' binding on metals had a median error of 47% (0.09 eV; always guessing the measured median gives 34%), too strong in 6 of 14, with the right sign in 10 of 11 changes over 0.1 eV. Lone atoms' binding, nearly all on metals, had a median error of 26% (0.53 eV; always guessing the measured median gives 15%), too strong in 21 of 26, with the right sign in 48 of 62 changes over 0.1 eV. Whether the flat cluster of six is the lower gave the observed wetting in 50 of 59 pairs, and wrongly said 'wets' in 9 and 'does not wet' in 0, while guessing that metals alone are wetted gets 50. No nitride, silica or passivated face was among these. A search of twice the effort from another seed, on 25 random pairs of this sort, ended over 0.1 eV lower for 8 of 129 structures and as much higher for 1 (by at most 1.2 eV, or 11% of that one's binding against free atoms). It found 6 forms that the first hadn't, and missed 3. With a denser mesh (and a metal one layer thicker) or a wider sheet, the binding per atom of 12 clusters of four against free atoms moved by at most 0.09 eV (2%). Heaped less flat moved by at most 0.11 eV (10% of its mean size), but for one case whose new search missed the lowest heap, by 2.0 eV.", "doubts": ["Some of these results are doubtful; see the notes after them."], "energies_eV": {"heaped less flat, for the whole cluster (positive if flat is lower)": {"r²SCAN+rVV10": -1.5, "PBEsol": -1.47, "rev-vdW-DF2": -1.3, "HSE06+D3(BJ)": -1.43}, "binding per atom, against lone adatoms": {"r²SCAN+rVV10": 1.81, "PBEsol": 1.71, "rev-vdW-DF2": 1.81, "HSE06+D3(BJ)": 1.47}, "binding of the last atom, against a lone adatom": {"r²SCAN+rVV10": 2.6, "PBEsol": 2.53, "rev-vdW-DF2": 2.66}, "energy per atom over the bulk metal": {"r²SCAN+rVV10": 2.88, "PBEsol": 2.91, "rev-vdW-DF2": 2.75}, "binding per atom, against free atoms": {"r²SCAN+rVV10": 4.7, "PBEsol": 5.46, "rev-vdW-DF2": 4.96, "HSE06+D3(BJ)": 4.32}, "binding against two clusters, of 4 and 2 atoms": {"r²SCAN+rVV10": 4.52, "PBEsol": 4.2, "rev-vdW-DF2": 4.64, "HSE06+D3(BJ)": 3.4}, "binding against two clusters, of 3 and 3 atoms": {"r²SCAN+rVV10": 4.36, "PBEsol": 4.01, "rev-vdW-DF2": 4.35}}, "agreement_on_the_sign": {"heaped less flat, for the whole cluster (positive if flat is lower)": "all 4 methods agree", "binding per atom, against lone adatoms": "all 4 methods agree"}, "structures_in_r²SCAN+rVV10": {"surface_cell_ang": [[13.22, 0.0], [6.61, 11.44]], "flat": {"shape": "planar", "raised_atoms": 0, "distances_between_neighbours_ang": [2.29, 2.38, 2.38, 2.39, 2.39, 2.4, 2.43], "each_atom's_nearest_in_the_slab_ang": ["Se 2.97, Se 3.41", "Se 2.98, Se 3.42", "Se 2.38", "Se 2.36", "Se 2.36", "Se 2.38"], "heights_over_the_clean_slab's_highest_atom_but_H_ang": [2.64, 2.64, 2.28, 2.28, 2.28, 2.29], "largest_move_of_a_slab_atom_but_H_ang": 0.11, "bader_charge_e": -0.06, "atoms'_Hirshfeld_moments_muB": [0.8, 0.8, 0.8, -0.5, -0.5, 0.8], "moment_of_the_cell_muB": 2.0, "highest_filled_and_lowest_empty_level_on_the_mesh_from_the_vacuum_eV": [-5.19, -4.88], "binding_within_the_cluster_lifted_off_and_frozen_eV": 22.68, "binding_of_that_frozen_cluster_to_the_slab_eV": 4.01, "distance_to_its_periodic_image_ang": 7.9, "atoms_from_its_middle_ang": ["Ir -0.57 -0.99 0.23", "Ir 0.57 0.99 0.24", "Ir 1.44 -2.22 -0.12", "Ir -2.65 0.13 -0.12", "Ir -1.43 2.23 -0.12", "Ir 2.64 -0.14 -0.11"], "nearest_slab_atoms_ang": ["Se -3.21 -0.09 -2.40", "Se -1.53 2.82 -2.40", "Se 1.68 -2.90 -2.39", "Se 3.35 -0.01 -2.39", "Se 0.07 -0.04 -2.51"]}, "heaped": {"shape": "three-dimensional", "raised_atoms": 2, "distances_between_neighbours_ang": [2.35, 2.42, 2.43, 2.44, 2.44, 2.45, 2.45, 2.46, 2.46, 3.32], "each_atom's_nearest_in_the_slab_ang": ["Se 4.66", "Se 4.66", "Se 2.43", "Se 2.36", "Se 2.33", "Se 2.47"], "heights_over_the_clean_slab's_highest_atom_but_H_ang": [4.37, 4.38, 2.3, 2.24, 2.23, 2.31], "largest_move_of_a_slab_atom_but_H_ang": 0.16, "bader_charge_e": 0.03, "atoms'_Hirshfeld_moments_muB": [0.8, 0.8, 0.3, 0.9, 0.2, 0.8], "moment_of_the_cell_muB": 4.0, "highest_filled_and_lowest_empty_level_on_the_mesh_from_the_vacuum_eV": [-4.63, -4.14], "binding_within_the_cluster_lifted_off_and_frozen_eV": 23.49, "binding_of_that_frozen_cluster_to_the_slab_eV": 4.69, "distance_to_its_periodic_image_ang": 9.9, "atoms_from_its_middle_ang": ["Ir -1.14 -0.31 1.40", "Ir 1.13 0.30 1.41", "Ir -1.58 0.88 -0.67", "Ir -0.79 -1.45 -0.73", "Ir 0.81 1.45 -0.74", "Ir 1.57 -0.87 -0.67"], "nearest_slab_atoms_ang": ["Se 0.88 1.57 -3.07", "Se -0.81 -1.49 -3.09", "Se -2.36 1.43 -2.91", "Se 2.43 -1.37 -2.93"]}}, "states_in_HSE06+D3(BJ)": {"flat": {"moment_of_the_cell_muB": 2.0, "highest_filled_and_lowest_empty_level_on_the_mesh_from_the_vacuum_eV": [-5.46, -4.52]}, "heaped": {"moment_of_the_cell_muB": 4.0, "highest_filled_and_lowest_empty_level_on_the_mesh_from_the_vacuum_eV": [-4.78, -3.77]}, "clean slab": {"band_edges_from_the_vacuum_on_a_3x3_mesh_through_Gamma_eV": [-5.72, -3.81]}, "D3's_part_of_heaped_less_flat_which_can_jump_with_coordination_eV": 0.47}, "lone_adatom": {"binding_against_the_free_atom_eV": {"r²SCAN+rVV10": 2.89, "PBEsol": 3.75, "rev-vdW-DF2": 3.15, "HSE06+D3(BJ)": 2.85}, "in_r²SCAN+rVV10": {"each_atom's_nearest_in_the_slab_ang": ["Se 2.33, Se 2.34, Se 2.34"], "heights_over_the_clean_slab's_highest_atom_but_H_ang": [1.14], "largest_move_of_a_slab_atom_but_H_ang": 0.23, "bader_charge_e": -0.07, "atoms'_Hirshfeld_moments_muB": [0.6], "moment_of_the_cell_muB": 1.0, "highest_filled_and_lowest_empty_level_on_the_mesh_from_the_vacuum_eV": [-4.99, -4.67]}}, "free_atom's_unpaired_electrons": {"r²SCAN+rVV10": 3.0, "PBEsol": 3.0, "rev-vdW-DF2": 3.0, "HSE06+D3(BJ)": 3.0}, "bulk_metal_cohesive_energy_eV": {"r²SCAN+rVV10": 7.58, "PBEsol": 8.38, "rev-vdW-DF2": 7.71}, "clean_slab_in_r²SCAN+rVV10": {"band_edges_from_the_vacuum_on_a_3x3_mesh_through_Gamma_eV": [-5.58, -4.01]}, "other_runs": "Those of the lone adatom, the clean slab and the other references are in this pair's record of two atoms, and each smaller cluster's in its own.", "notes_on_the_results": {"doubts": ["With 1 and 2 Ir a reacted structure lies lower in r²SCAN+rVV10, so the intact ones that the energies use are only metastable.", "The program questioned the state or energy of the flat cluster in r²SCAN+rVV10 (unconfirmed_state)."]}, "run_times": ["relaxations with a learned potential, and not DFT, 5 runs (54 atoms): 1 to 23 s each on one shared H100.", "search for a cluster's structures on the learned potential PET-MAD-S v1.6.0 (54 atoms): 229 s on 8 vCPUs (AMD EPYC).", "search for a cluster's structures on the learned potential PET-OMat-S v1.0.0 (54 atoms): 164 s on 8 vCPUs (AMD EPYC).", "r²SCAN+rVV10 points of a first look at a cluster, in the DFT code, 8 runs (54 atoms): 209 to 1,498 s each on 8 vCPUs (AMD EPYC, Intel Xeon).", "r²SCAN+rVV10 points of a first look at a cluster (first steps chosen on PET-OMat-S v1.0.0, corrected to them), in the DFT code, 5 runs (54 atoms): 348 to 1,062 s each on 8 vCPUs (AMD EPYC, Intel Xeon).", "r²SCAN+rVV10 points of a first look at a cluster (first steps chosen on PET-MAD-S v1.6.0, corrected to them), in the DFT code, 5 runs (54 atoms): 201 to 874 s each on 8 vCPUs (AMD EPYC, Intel Xeon).", "r²SCAN+rVV10 points that relax a cluster (first steps chosen on PET-OMat-S v1.0.0, corrected to them), in the DFT code (54 atoms): 154 s on 8 vCPUs (Intel Xeon).", "r²SCAN+rVV10 points that relax a cluster, in the DFT code, 2 runs (54 atoms): 201 to 254 s each on 8 vCPUs (Intel Xeon).", "r²SCAN+rVV10 points that relax a cluster, with the search for lower states (first steps chosen on PET-OMat-S v1.0.0, corrected to them), in the DFT code (54 atoms): 3,350 s on 16 vCPUs (AMD EPYC).", "r²SCAN+rVV10 points that relax a cluster, with the search for lower states, in the DFT code (54 atoms): 6,027 s on 16 vCPUs (Intel Xeon).", "PBEsol points that relax a cluster, with the search for lower states (first steps chosen on PET-OMat-S v1.0.0, corrected to them), in the DFT code (54 atoms): 651 s on 16 vCPUs (AMD EPYC).", "rev-vdW-DF2 points that relax a cluster, with the search for lower states (first steps chosen on PET-OMat-S v1.0.0, corrected to them), in the DFT code (54 atoms): 650 s on 16 vCPUs (AMD EPYC).", "HSE06+D3(BJ) single point of a cluster on its slab, with the search for lower states, in the DFT code, 2 runs (54 atoms): 2,786 to 6,005 s each on 32 vCPUs (AMD EPYC).", "r²SCAN+rVV10 single points of a cluster lifted off its slab, with the search for lower states, in the DFT code, 2 runs (6 atoms): 817 to 2,087 s each on 8 vCPUs (AMD EPYC, Intel Xeon).", "PBEsol points that relax a cluster, with the search for lower states, in the DFT code (54 atoms): 1,284 s on 16 vCPUs (Intel Xeon).", "rev-vdW-DF2 points that relax a cluster, with the search for lower states, in the DFT code (54 atoms): 670 s on 16 vCPUs (Intel Xeon)."]}